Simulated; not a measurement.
{"material": "I4/mmm Mn₂Au(110) on R-3c Al₂O₃(0001)", "family": "metals on semiconductors and insulators", "design": {"substrate": "Al2O3", "film": "Mn2Au", "fit": 1}, "method": "One abrupt interface between two stoichiometric slabs in vacuum, at 0 K, with the film strained to the substrate. Indices are on the axes of each space group's standard setting. Each crystal was relaxed beforehand in r²SCAN+rVV10 in VASP. The learned potential PET-MAD ranked its faces and endings, and with D3 chose the arrangement, and but for magnetic metals and some other magnets set the film's thinning and inner displacements and each slab's far face, which DFT holds as they are. r²SCAN+rVV10 in our DFT code (PAW, 480 eV, dipole correction) relaxed up to 6 Å on each side of the interface, and the same atoms of each slab alone, for up to three pairs of endings. The values are those of the pair with the highest work of separation less the cost of its two cuts, which is the potential's less what the bare slabs gain in DFT. Band edges are those of the unstrained bulk crystals in HSE06, plus any spin–orbit shift from r²SCAN in VASP, lined up by the atoms' potentials in each slab's middle, and followed to the interface along any field there.", "check_against_measurements": {"summary": "The barriers were compared with published measurements on 249 pairs, whatever face was measured and with a pair's two barriers related by its measured gap, and were 0.45 eV off for electrons and 0.53 for holes (root mean square), with the largest misses on wide gaps. Their differences between two substrates under one metal beat predicting none, though for electrons only narrowly without the gaps of over 5 eV, but those between two metals on one substrate didn't: they were 0.44 eV off against 0.38, though 70% of those measured at 0.2 eV or more had the right sign. The works were compared with those of 62 pairs, mostly from liquid drops on ceramics or glass and then raised by 28% (the median by which the solid metals' calculated surface energies exceed their liquids' measured surface tensions), and were 0.76 J/m² too high on average, most of all on nitrides, SiC and diamond, and their differences were worse than predicting none (1.04 against 0.54 J/m²). The dipole is unchecked. Where two metals' barriers were calculated to differ by 0.65 eV or more, the measured difference was typically a third of that, so a ranking of metals is the calculation's, and may not hold in real contacts. The 25 electron barriers that were calculated at 0.6 eV or less, with 1.5 eV or more for holes, were 0.5 eV too low on average. About a fifth of the library was added after this comparison: most of its magnets, ordered alloys and semimetals, every crystal of over 24 atoms, and those with Pr, Nd or a noble gas. Eleven electron barriers with those metals, seven of them Cr's, were then 0.77 eV off, or 0.43 without Cr on BN, which was 2.2 eV too low. Three more were stopped unfinished.", "properties": {"electron barrier": {"bar": "missed, with an error in a change of substrate of 0.63 eV, against a bar of 0.40 and 1.31 for predicting no change", "least_change_taken_as_resolved": "0.65 eV"}, "hole barrier": {"bar": "missed, with an error in a change of substrate of 0.80 eV, against a bar of 0.40 and 1.71 for predicting no change", "least_change_taken_as_resolved": "0.8 eV"}}, "failed": {"a barrier's change between two metals on one substrate": "an error of 0.44 eV, against a bar of 0.40 and 0.38 for predicting no change", "work of separation": "an error in a change of 1.04 J/m², against a bar of 0.45 and 0.54 for predicting no change"}}, "known_limit": "Against measurements of liquid metals on crystals with a gap, this method's works of separation did worse than predicting no change. They are those of ideal, clean faces, and can be many times the measured ones, above all on diamond, SiC and nitrides. Our DFT code often warns that a k-mesh, which is shifted off Γ, lacks the crystal's symmetry. For 107 bulk crystals with that warning, the HSE06 gaps were within 0.1 eV of VASP's. Its effect on the slabs is untested.", "warnings": ["r²SCAN often makes a magnetic metal's moments too large, as it may Mn₂Au's.", "Nothing tests how far the two crystals would react in time, or whether this interface could be grown. Other faces, endings or oxygen contents can give very different values."], "substrate": {"formula": "Al2O3", "space_group": "R-3c", "lattice_lengths_A": [4.749, 4.749, 12.952], "face": "(0001)", "cells_in_the_ending": 1, "outer_planes_before_relaxing": "Al, O₃ at 0.8 Å, Al at 1.7 Å, Al at 2.2 Å", "on_the_relaxed_bare_face": "each element's outermost atom lies at a depth of 0.0 Å for Al and 0.2 Å for O", "hse06_gap_eV": 8.2, "r2scan_rvv10_gap_without_spin_orbit_coupling_eV": 7.18, "spin_orbit_coupling_included": false, "bare_ionisation_energy_eV": 7.6, "bare_electron_affinity_eV": -0.6}, "film": {"formula": "Mn2Au", "space_group": "I4/mmm", "lattice_lengths_A": [3.306, 3.306, 8.453], "face": "(110)", "cells_in_the_ending": 1, "outer_planes_before_relaxing": "Mn₂Au, Mn₂Au at 2.3 Å", "on_the_relaxed_bare_face": "each element's outermost atom lies at a depth of 0.0 Å for Mn and 0.0 Å for Au", "space_group_note": "The group is that without the spins. The cell was relaxed in a magnetic order of lower symmetry.", "note": "The lattice lengths are the unstrained crystal's, and the bare levels the strained film's.", "bare_work_function_eV": 4.7}, "fit": "1 cell of Mn₂Au(110) on 1 of Al₂O₃(0001), with [1-11] along [1-210], in 19.5 Å² and 55 atoms; the film is strained by +1.6% and −2.7% in the plane and +0.6% along its normal", "values": {"electron_barrier_eV": 4.41, "hole_barrier_eV": 3.79, "work_of_separation_J_per_m2": 1.5, "shortest_distance_across_A": 2.39, "interface_dipole_eV": 0.89}, "standard_errors": {}, "definitions": {"electron_barrier_eV": "The substrate's conduction edge less the Fermi level.", "hole_barrier_eV": "The Fermi level less the substrate's valence edge.", "work_of_separation_J_per_m2": "The energy to part the interface into two relaxed slabs, with the film still strained.", "shortest_distance_across_A": "The shortest distance between an atom of the substrate and one of the film.", "interface_dipole_eV": "How far joining raises the film's levels against the substrate's, from where a common vacuum level puts them."}, "search": ["the learned potential PET-MAD, with D3's dispersion, relaxed 32 placings, and has a work of separation of 2.02 J/m² for this one", "Al₂O₃ ends, before relaxing and in one cell of its face, in Al, O₃ at 0.8 Å, Al at 1.7 Å, Al at 2.2 Å", "Mn₂Au ends, before relaxing and in one cell of its face, in Mn₂Au, Mn₂Au at 2.3 Å", "the potential has no spin, and was given V in place of Mn", "in the search, magnetic Mn₂Au kept its bulk's structure throughout"], "other_endings": [], "bonding": "shortest distance across 2.39 Å (Mn–O, the film's atom first); contacts within 1.17 times their covalent radii and 0.7 Å of both atoms' shortest: Mn–O 5.1 per nm² at 2.39 Å, Au–Al 5.1 per nm² at 2.55 Å, Mn–Al 10.2 per nm² at 2.69–2.75 Å", "magnetism": ["bulk Mn₂Au is antiferromagnetic, with 4.0 µB on Mn, which came lowest from 8 collinear starts in VASP's r²SCAN before it was relaxed, by 216 meV for each magnetic atom; longer and non-collinear orders weren't tried, and the real crystal's may differ", "in our DFT code's spheres, which differ from VASP's, its magnetic atoms nearest the interface have 3.8 to 4.0 µB on Mn, against 4.1 µB on Mn at the bare face; inside the slab they have 3.9 µB on Mn", "Mn₂Au's cells are counted as magnetic ones, and its slab's moments needn't cancel", "with spins started as in the bulk, the joined cell has −0.6 µB, and its parts 0.0"], "moments_of_the_structures_atoms_bohr_magnetons": [-0.0, -0.0, -0.0, -0.0, 0.0, 0.0, -0.0, -0.0, -0.0, -0.0, 0.0, -0.0, -0.0, -0.0, -0.0, 0.0, -0.0, -0.0, -0.0, -0.0, -0.0, -0.0, -0.0, -0.0, -0.0, -0.0, -0.0, -0.0, -0.0, -0.0, -0.0, -0.0, -0.0, -0.0, -0.0, -0.0, -0.02, -0.03, 0.01, -0.0, 4.11, -4.11, -0.0, 3.93, -3.94, -0.0, 3.91, -3.93, -0.0, 3.88, -3.95, -0.0, 3.82, -3.96, -0.03], "structure": {"cell_A": [[4.749, 0.0, 0.0], [-2.375, 4.113, 0.0], [0.0, 0.0, 40.32]], "symbols": "Al O O O Al Al O O O Al Al O O O Al Al O O O Al Al O O O Al Al O O O Al Al O O O Al Al O O O Al Mn Mn Au Mn Mn Au Mn Mn Au Mn Mn Au Mn Mn Au", "substrate_atoms": 40, "positions_from_the_learned_potential_A": [[0.0, 2.74, 6.57], [0.8, 1.27, 6.76], [3.25, 0.06, 6.76], [3.07, 2.78, 6.76], [2.37, 1.37, 7.64], [2.37, 4.11, 7.9], [1.64, 0.09, 8.91], [3.85, 1.37, 8.91], [1.63, 2.65, 8.91], [0.0, 2.74, 9.78], [2.37, 1.37, 10.24], [0.73, 4.0, 11.08], [-1.45, 2.74, 11.08], [0.73, 1.48, 11.08], [2.37, 4.11, 11.92], [0.0, 2.74, 12.4], [1.65, 2.85, 13.24], [-0.92, 4.11, 13.24], [4.02, 1.26, 13.24], [2.37, 1.37, 14.08], [0.0, 0.0, 14.56], [3.1, 2.63, 15.4], [0.92, 1.37, 15.4], [3.1, 0.11, 15.4], [-0.0, 2.74, 16.24], [2.37, 1.37, 16.72], [-0.73, 1.48, 17.56], [1.45, 2.74, 17.56], [-0.73, 4.0, 17.56], [4.75, 0.0, 18.39], [0.0, 2.74, 18.87], [0.73, 1.29, 19.74], [3.31, 0.0, 19.73], [3.1, 2.8, 19.72], [2.39, 1.36, 20.69], [-2.36, 4.09, 20.98], [1.64, 0.04, 21.69], [3.93, 1.25, 22.0], [1.75, 2.68, 21.97], [0.03, 2.74, 22.3], [1.66, 2.59, 33.75], [-0.69, 1.2, 33.75], [-0.7, 3.95, 33.75], [0.47, 0.53, 31.4], [0.5, 3.26, 31.4], [2.86, 1.9, 31.4], [1.66, 2.59, 29.05], [-0.69, 1.2, 29.05], [-0.7, 3.95, 29.05], [0.47, 0.53, 26.7], [0.5, 3.26, 26.7], [2.86, 1.9, 26.7], [1.66, 2.59, 24.34], [-0.69, 1.2, 24.34], [-0.7, 3.95, 24.34]], "relaxed_positions_A": [[0.0, 2.74, 6.57], [0.8, 1.27, 6.76], [3.25, 0.06, 6.76], [3.07, 2.78, 6.76], [2.37, 1.37, 7.64], [2.37, 4.11, 7.9], [1.64, 0.09, 8.91], [3.85, 1.37, 8.91], [1.63, 2.65, 8.91], [0.0, 2.74, 9.78], [2.37, 1.37, 10.24], [0.73, 4.0, 11.08], [-1.45, 2.74, 11.08], [0.73, 1.48, 11.08], [2.37, 4.11, 11.92], [0.0, 2.74, 12.4], [1.65, 2.85, 13.24], [-0.92, 4.11, 13.24], [4.02, 1.26, 13.24], [2.37, 1.37, 14.08], [0.0, 0.0, 14.56], [3.1, 2.63, 15.4], [0.92, 1.37, 15.4], [3.1, 0.11, 15.4], [0.0, 2.74, 16.24], [2.37, 1.37, 16.72], [-0.73, 1.48, 17.56], [1.45, 2.74, 17.56], [-0.73, 4.0, 17.56], [4.75, 0.01, 18.39], [-0.0, 2.75, 18.87], [0.73, 1.3, 19.72], [3.29, 0.02, 19.73], [3.1, 2.83, 19.72], [2.38, 1.39, 20.7], [-2.37, 4.13, 20.97], [1.59, 0.11, 21.76], [3.91, 1.32, 21.94], [1.7, 2.71, 21.94], [-0.01, 2.81, 22.32], [1.71, 2.57, 33.82], [-0.64, 1.19, 33.82], [-0.65, 3.94, 33.82], [0.52, 0.52, 31.47], [0.55, 3.24, 31.47], [2.91, 1.88, 31.47], [1.71, 2.57, 29.12], [-0.64, 1.19, 29.12], [-0.65, 3.94, 29.12], [0.48, 0.48, 26.78], [0.54, 3.19, 26.82], [2.88, 1.83, 26.72], [1.74, 2.45, 24.34], [-0.68, 1.04, 24.31], [-0.66, 3.81, 24.57]], "largest_force_eV_per_A": 0.059}, "run_times": ["structure search with the learned potential PET-MAD and D3 (55 atoms): 100 s on 16 vCPUs (Intel Xeon).", "r²SCAN+rVV10 potentials and edges of a bulk crystal in our DFT code (10 atoms): 8 s on 16 vCPUs (AMD EPYC).", "HSE06 band edges of a bulk crystal in our DFT code (10 atoms): 20 s on 16 vCPUs (Intel Xeon).", "r²SCAN+rVV10 relaxation of a slab in our DFT code, 3 runs (15 to 55 atoms): 24 to 275 s each on 16 vCPUs (AMD EPYC).", "r²SCAN+rVV10 single point of a slab in our DFT code, 3 runs (15 to 55 atoms): 17 to 139 s each on 16 vCPUs (AMD EPYC)."]}